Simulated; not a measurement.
{"series": "Adsorption of SiH2Cl2 on H-ended (100) faces", "what_changes": "the semiconductor", "about": "These values are gathered from the members' own records, and the series may have further members that aren't given here. A pair of members is compared in the methods that have both. The methods disagree on it if two put it in opposite orders, each by more than any stated margin, and it's otherwise too close to tell if one is within that margin. Signs are counted likewise. A percentage is null where the mean size is within the margin. Agreement between methods doesn't show that they're right.", "quantities": [{"quantity": "adsorption energy, in eV", "methods_and_checks": ["Plane-wave PAW DFT, with one adsorbate in a periodic slab's cell. A learned potential proposed the poses, r²SCAN+rVV10 relaxed the best, and the other functionals took its lowest structure, which they relaxed again on metals and left as it was elsewhere, so another form may be lower in them. Each value is for the lowest structure found in which the adsorbate stays whole, counted from the clean slab and the free adsorbate, and is negative for binding. A member that reacted in every start, or in effect in its lowest structure, is missing. Reactions weren't searched for and no barrier was calculated, so a member with no remark on a lower product may be only metastable too. Members can also differ in their cell, as each one's coverage shows, and unlike surfaces in their slab's thickness and in how fully they're ended."], "members": [{"member": "diamond(100)-(2×1), with one H on each dimer atom", "note": "1.0 per nm²; no bond to the surface; its class is unchecked against measurements", "r²SCAN+rVV10": -0.31, "rev-vdW-DF2": -0.27, "RPBE-D3": -0.29, "HSE06-D3": -0.36, "ωB97M-V": -0.37}, {"member": "Si₀.₅Ge₀.₅(100)-(2×1), with one H on each dimer atom", "note": "0.8 per nm²; no bond to the surface; its class is unchecked against measurements", "r²SCAN+rVV10": -0.3, "rev-vdW-DF2": -0.3, "RPBE-D3": -0.3, "HSE06-D3": -0.45, "ωB97M-V": -0.38}, {"member": "Ge(100)-(2×1), with one H on each dimer atom", "note": "0.8 per nm²; no bond to the surface; its class is unchecked against measurements", "r²SCAN+rVV10": -0.31, "rev-vdW-DF2": -0.26, "RPBE-D3": -0.27, "HSE06-D3": -0.44, "ωB97M-V": -0.41}, {"member": "GaAs(100)-(2×2), ending in As dimers with one H each", "note": "0.8 per nm²; no bond to the surface; its class is unchecked against measurements", "r²SCAN+rVV10": -0.41, "rev-vdW-DF2": -0.35, "RPBE-D3": -0.39, "HSE06-D3": -0.58, "ωB97M-V": -0.51}, {"member": "InP(100)-(2×2), ending in P dimers with one H each", "note": "0.7 per nm²; no bond to the surface; the search also met a lower product of a reaction, at -0.68 eV in r²SCAN+rVV10; its class is unchecked against measurements", "r²SCAN+rVV10": -0.5, "rev-vdW-DF2": -0.43, "RPBE-D3": -0.46, "HSE06-D3": -0.65, "ωB97M-V": -0.61}], "agreement": {"margin": 0.05, "all methods": {"on_each_member's_sign": {"agree": 5, "disagree": 0}, "on_each_pair's_order": {"agree": 6, "disagree": 0, "too_close_to_tell": 4}}, "rev-vdW-DF2 against r²SCAN+rVV10": {"on_each_member's_sign": {"agree": 5, "disagree": 0}, "on_each_pair's_order": {"agree": 6, "disagree": 0, "too_close_to_tell": 4}, "mean_difference": 0.044, "mean_absolute_difference_as_percent_of_the_mean_size": 12.0, "mean_absolute_difference_in_changes_between_members_as_percent_of_their_mean_size": 32.0}, "RPBE-D3 against r²SCAN+rVV10": {"on_each_member's_sign": {"agree": 5, "disagree": 0}, "on_each_pair's_order": {"agree": 7, "disagree": 0, "too_close_to_tell": 3}, "mean_difference": 0.024, "mean_absolute_difference_as_percent_of_the_mean_size": 6.6, "mean_absolute_difference_in_changes_between_members_as_percent_of_their_mean_size": 20.0}, "HSE06-D3 against r²SCAN+rVV10": {"on_each_member's_sign": {"agree": 5, "disagree": 0}, "on_each_pair's_order": {"agree": 7, "disagree": 0, "too_close_to_tell": 3}, "mean_difference": -0.13, "mean_absolute_difference_as_percent_of_the_mean_size": 35.5, "mean_absolute_difference_in_changes_between_members_as_percent_of_their_mean_size": 52.0}, "ωB97M-V against r²SCAN+rVV10": {"on_each_member's_sign": {"agree": 5, "disagree": 0}, "on_each_pair's_order": {"agree": 7, "disagree": 0, "too_close_to_tell": 3}, "mean_difference": -0.09, "mean_absolute_difference_as_percent_of_the_mean_size": 24.6, "mean_absolute_difference_in_changes_between_members_as_percent_of_their_mean_size": 24.0}}}]}